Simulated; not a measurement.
{"formula": "BaAu3Sn", "space_group": "I4mm", "property": "orbital make-up of the electronic states", "method": {"name": "r²SCAN, with Löwdin's projections of the states", "program": "our DFT code", "known_error": "In our tests on 61 crystals, our DFT code and VASP agreed within 0.05 eV on a centre and 1 point on a share nine times in ten, but another choice of orbitals often changes a share by 10 to 60% of itself, and typically moves a centre by 0.1 eV, or by 0.3 for an early metal's d and 0.7 for a metal's p."}, "notes": ["Our DFT code projects the states on free atoms' orbitals, made orthogonal by Löwdin's method, and our own script averages over energy, so counts and shares are approximate.", "A shell's centre is the mean energy of the middle 80% of its filled states, over all its element's atoms, and its marks are the means around their 10% and 90% points. Its count includes its share of the bonds, so a formally empty shell has one too.", "Energies are from the Fermi level, and states are counted down to −12 eV, or −17 for Ba 5p, Sn 5s and Sn 5p. A shell may have gaps between its marks, so its centre is a mean and needn't be a level. Weight in a distant band can pull a mark far out, and the centre too.", "Densities of states are of both spins, and are converged to about 5%, except beside narrow peaks and in dips. Those at the Fermi level are averaged over about 0.1 eV, so beside a steep edge they take in its tail.", "The rest of the states lies in shells that aren't named, such as most elements' outer s, or in no orbital, as between the atoms. Most metals' empty p shells aren't projected on, so their neighbours' counts and shares take in part of that weight.", "The empty d shell of Ba is projected on for the shares, and not for the counts.", "The d shell of Ba is wide enough to take in part of the neighbours' states, so its weight at the Fermi level can be too high.", "These states are calculated without spin–orbit coupling, which would split Au 5d, Ba 5p and Sn 5p."], "structure": {"cell": {"a": 5.021, "c": 10.157}, "sites": [["Ba", "2a", 0, 0, 0], ["Au", "2a", 0, 0, 0.3735], ["Au", "4b", 0, 0.5, 0.2446], ["Sn", "2a", 0, 0, 0.638]], "relaxed_in": "r²SCAN", "starting_structure": "a guess, made by putting other elements into another crystal's structure, and relaxing or resizing it with learned potentials"}, "values": {"filled_shells": {"Ba 5p": {"electrons_per_atom": 6.0, "centre_eV": -13.79, "lower_mark_eV": -13.9, "upper_mark_eV": -13.6}, "Au 5d": {"electrons_per_atom": 9.8, "centre_eV": -4.42, "lower_mark_eV": -5.5, "upper_mark_eV": -3.0}, "Sn 5s": {"electrons_per_atom": 1.6, "centre_eV": -7.56, "lower_mark_eV": -9.1, "upper_mark_eV": -1.8}, "Sn 5p": {"electrons_per_atom": 3.3, "centre_eV": -3.0, "lower_mark_eV": -5.9, "upper_mark_eV": -0.3}}, "states_at_the_fermi_level_per_eV_per_atom": 0.48, "mean_states_per_eV_per_atom_in_ranges_from_the_fermi_level": {"−1.5 to 0 eV": 0.35, "−0.3 to 0 eV": 0.51, "0 to 0.3 eV": 0.33, "0 to 1.5 eV": 0.41}, "shares_at_the_fermi_level_percent": {"Sn 5p": 35, "Ba 5d": 24, "Au 5d": 13, "Sn 5s": 4, "the rest": 24}, "states_at_the_fermi_level_per_eV_per_atom_of_its_element": {"Ba 5d": 0.56, "Au 5d": 0.11, "Sn 5s": 0.096, "Sn 5p": 0.82}}, "ground_state": {"method": "r²SCAN", "program": "our DFT code", "energy_above_hull_meV_per_atom": 15, "magnetic_order": "none"}, "notes_on_the_results": {"notes": ["Within 1.5 eV of the Fermi level the density of states, per eV and atom and averaged over about 0.1 eV, is highest (0.56) at the upper end of that range. Within 1.5 eV of the Fermi level it is lowest (0.26) at +0.25 eV."]}, "run_times": {"this_property": ["Our DFT code, r²SCAN single point with density of states, 2 runs (5 atoms, 8×8×8 k-mesh, 15×15×15 k-mesh for the density of states): 63 to 68 s each on 4 vCPUs (AMD EPYC).", "Of these, the runs added for the analysis of the shells (methods run: r²SCAN) used 4.2 vCPU-minutes.", "Of these, the runs added for the analysis of the Fermi level (methods run: r²SCAN) used 4.5 vCPU-minutes.", "A calculation may also rest on runs that weren't added for it."]}}